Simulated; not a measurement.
{"series": "Reactions with SiH(CH3)3 in the gas: exchange of ligands, by its Si–H, at a precursor's dmap", "what_changes": "the precursor, which may be a fragment of one or the product of its earlier exchanges, and may never have been made", "about": "These values are gathered from the members' own records, and the series may have further members that aren't given here. A pair of members is compared in the methods that have both. The methods disagree on it if two put it in opposite orders, each by more than any stated margin, and it's otherwise too close to tell if one is within that margin. Signs are counted likewise. A percentage is null where the mean size is within the margin. Agreement between methods doesn't show that they're right.", "quantities": [{"quantity": "the reaction's enthalpy at 298 K, in kJ/mol", "methods_and_checks": ["Single points in def2-TZVPD in PySCF, on ωB97X-D3(BJ) structures (or in a few cases ωB97X-V's) that the learned potential OrbMol-v2 proposed, with harmonic thermal terms. Each is one reaction of free molecules in the gas, which was listed by rule, and the pair may react faster in another way. Against measurements on small molecules, ωB97M-V missed three of our five marks. Its reaction enthalpies are off by 7 kJ/mol on average (8%) in 27 cases with no transition metal, which passed, and by 20 (24%) in 14 with one, which missed. Its 16 rates of abstraction are off threefold on average, which passed. Its 12 other rates are off twentyfold, and their changes between like cases by 106%, which missed. The worst are its only two of transition metals: Ti(NMe2)4 with NH3 is ten million times too slow, for no known reason, and Fe(CO)4 with H2, which changes spin, 20,000 times too fast. Its 20 activation energies are off by 7 kJ/mol (42%), which missed. In that order CCSD(T), which lacks that Ti case, is off by 6%, 16%, elevenfold, eightfold and 21%. Four more cases have no calculated rate. Nearly all the rates are of silanes and germanes, and none is of Mo, W, Ru, Rh or Ir, nor of an exchange between centres, a silylation, an addition to an oxo or a transfer of O."], "members": [{"member": "Cu(dmap)2 + SiH(CH3)3 → CuH(dmap) + Si(CH3)3(OCH(CH2N(CH3)2)(CH3)) (dmap is 1-dimethylamino-2-propoxide, C5H12NO)", "ωB97M-V": 34.7, "PW6B95-D3(BJ)": 39.4, "PBE0-D3(BJ)": 39.7, "r²SCAN-D4": 44.3}, {"member": "Ni(dmap)2 + SiH(CH3)3 → NiH(dmap) + Si(CH3)3(OCH(CH2N(CH3)2)(CH3)) (dmap is 1-dimethylamino-2-propoxide, C5H12NO) (NiH(dmap) as a triplet)", "note": "Its own record has doubts.", "ωB97M-V": 62.8, "PW6B95-D3(BJ)": 67.9, "PBE0-D3(BJ)": 60.3, "r²SCAN-D4": 82.0}], "agreement": {"margin": 4.0, "all methods": {"on_each_member's_sign": {"agree": 2, "disagree": 0}, "on_each_pair's_order": {"agree": 1, "disagree": 0}}, "PW6B95-D3(BJ) against ωB97M-V": {"on_each_member's_sign": {"agree": 2, "disagree": 0}, "on_each_pair's_order": {"agree": 1, "disagree": 0}, "mean_difference": 4.9, "mean_absolute_difference_as_percent_of_the_mean_size": 10.1, "mean_absolute_difference_in_changes_between_members_as_percent_of_their_mean_size": 1.4}, "PBE0-D3(BJ) against ωB97M-V": {"on_each_member's_sign": {"agree": 2, "disagree": 0}, "on_each_pair's_order": {"agree": 1, "disagree": 0}, "mean_difference": 1.25, "mean_absolute_difference_as_percent_of_the_mean_size": 7.7, "mean_absolute_difference_in_changes_between_members_as_percent_of_their_mean_size": 26.7}, "r²SCAN-D4 against ωB97M-V": {"on_each_member's_sign": {"agree": 2, "disagree": 0}, "on_each_pair's_order": {"agree": 1, "disagree": 0}, "mean_difference": 14.4, "mean_absolute_difference_as_percent_of_the_mean_size": 29.5, "mean_absolute_difference_in_changes_between_members_as_percent_of_their_mean_size": 34.2}}}, {"quantity": "the enthalpy of the fastest path's highest saddle over the free reactants at 298 K, in kJ/mol", "methods_and_checks": ["Single points in def2-TZVPD in PySCF, on ωB97X-D3(BJ) structures (or in a few cases ωB97X-V's) that the learned potential OrbMol-v2 proposed, with harmonic thermal terms. Each is one reaction of free molecules in the gas, which was listed by rule, and the pair may react faster in another way. Against measurements on small molecules, ωB97M-V missed three of our five marks. Its reaction enthalpies are off by 7 kJ/mol on average (8%) in 27 cases with no transition metal, which passed, and by 20 (24%) in 14 with one, which missed. Its 16 rates of abstraction are off threefold on average, which passed. Its 12 other rates are off twentyfold, and their changes between like cases by 106%, which missed. The worst are its only two of transition metals: Ti(NMe2)4 with NH3 is ten million times too slow, for no known reason, and Fe(CO)4 with H2, which changes spin, 20,000 times too fast. Its 20 activation energies are off by 7 kJ/mol (42%), which missed. In that order CCSD(T), which lacks that Ti case, is off by 6%, 16%, elevenfold, eightfold and 21%. Four more cases have no calculated rate. Nearly all the rates are of silanes and germanes, and none is of Mo, W, Ru, Rh or Ir, nor of an exchange between centres, a silylation, an addition to an oxo or a transfer of O."], "members": [{"member": "Cu(dmap)2 + SiH(CH3)3 → CuH(dmap) + Si(CH3)3(OCH(CH2N(CH3)2)(CH3)) (dmap is 1-dimethylamino-2-propoxide, C5H12NO)", "ωB97M-V": 39.7, "PW6B95-D3(BJ)": 37.2, "PBE0-D3(BJ)": 37.5, "r²SCAN-D4": 39.4}, {"member": "Ni(dmap)2 + SiH(CH3)3 → NiH(dmap) + Si(CH3)3(OCH(CH2N(CH3)2)(CH3)) (dmap is 1-dimethylamino-2-propoxide, C5H12NO) (NiH(dmap) as a triplet)", "note": "Its own record has doubts.", "ωB97M-V": 35.9, "PW6B95-D3(BJ)": 38.2, "PBE0-D3(BJ)": 33.9, "r²SCAN-D4": 51.3}], "agreement": {"margin": 4.0, "all methods": {"on_each_member's_sign": {"agree": 2, "disagree": 0}, "on_each_pair's_order": {"agree": 0, "disagree": 0, "too_close_to_tell": 1}}, "PW6B95-D3(BJ) against ωB97M-V": {"on_each_member's_sign": {"agree": 2, "disagree": 0}, "on_each_pair's_order": {"agree": 0, "disagree": 0, "too_close_to_tell": 1}, "mean_difference": -0.1, "mean_absolute_difference_as_percent_of_the_mean_size": 6.3, "mean_absolute_difference_in_changes_between_members_as_percent_of_their_mean_size": null}, "PBE0-D3(BJ) against ωB97M-V": {"on_each_member's_sign": {"agree": 2, "disagree": 0}, "on_each_pair's_order": {"agree": 0, "disagree": 0, "too_close_to_tell": 1}, "mean_difference": -2.1, "mean_absolute_difference_as_percent_of_the_mean_size": 5.6, "mean_absolute_difference_in_changes_between_members_as_percent_of_their_mean_size": null}, "r²SCAN-D4 against ωB97M-V": {"on_each_member's_sign": {"agree": 2, "disagree": 0}, "on_each_pair's_order": {"agree": 0, "disagree": 0, "too_close_to_tell": 1}, "mean_difference": 7.55, "mean_absolute_difference_as_percent_of_the_mean_size": 20.8, "mean_absolute_difference_in_changes_between_members_as_percent_of_their_mean_size": null}}}]}